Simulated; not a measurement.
{"formula": "BaYNi10", "space_group": "Pmmm", "property": "magnetic ground state among collinear orders", "method": {"name": "r²SCAN", "program": "dft", "known_error": "On metals of V to Ni other than oxides and halides in our tests, it told rightly whether a magnet has a net moment or is an antiferromagnet in 82 of 96, made strong magnets' net moments 14% too large on average, and gave moments to 13 of 22 that have no magnetic order. Its competing phases and elements may have used any of our builds. Put on one zero, their energies agreed within 0.13 meV per atom in nine of ten, but about one magnetic run in fifty ended in another state."}, "notes": ["The moments are spins alone, and a site's is that within a sphere whose radius is about 0.4 of its atom's shortest bond.", "A label such as Ni1 counts that element's sites, in the structure's order.", "Moments that are too large can reverse the polarisation's sign, as they do in iron.", "In our tests r²SCAN made most magnetic metals' net moments too large, a few by over half. A weak moment can be several times too large, and even a large one may not be real."], "caution": "Some of these results are doubtful; see the notes after them.", "values": {"magnetic_order": "ferromagnetic", "kind_of_order_is_decided_in_this_method": true, "net_moment_μB_per_formula_unit": 4.35, "magnetisation_T": 0.3, "site_moments_μB": {"Ba": -0.05, "Y": -0.08, "Ni1": 0.55, "Ni2": 0.55, "Ni3": 0.48, "Ni4": 0.49, "Ni5": 0.56}, "spin_polarisation_at_fermi_level_percent": -64, "list_of_orders": [{"order": "parallel spins", "energy_meV_per_magnetic_atom": 0}, {"order": "no moments", "energy_meV_per_magnetic_atom": 38}]}, "structure": {"cell": {"a": 3.901, "b": 4.978, "c": 8.68}, "sites": [["Ba", "1a", 0, 0, 0], ["Y", "1g", 0, 0.5, 0.5], ["Ni", "1d", 0.5, 0, 0.5], ["Ni", "1f", 0.5, 0.5, 0], ["Ni", "2q", 0, 0, 0.3423], ["Ni", "2r", 0, 0.5, 0.1793], ["Ni", "4v", 0.5, 0.2582, 0.2642]], "relaxed_in": "r²SCAN", "starting_structure": "a guess, made by putting other elements into a structure that a learned potential had relaxed, and scaling its cell"}, "ground_state": {"method": "r²SCAN", "program": "dft", "energy_above_hull_meV_per_atom": 69}, "notes_on_the_results": {"notes": ["By their coarse meshes of k-points, the list's energies can be several meV off.", "The polarisation is averaged over about 0.1 eV, and is negative since it favours the minority spin.", "This is the lowest state found from 11 collinear starts. The list's distances and energies, per Ni, are from rougher runs with fewer k-points, on the structure relaxed from parallel spins. With the two compared states relaxed and with the full k-points, the best other state lies 37 meV per Ni higher."]}}